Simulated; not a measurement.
{"film": "amorphous In–Ga oxide (In:Ga = 1:1)", "defect": "one F in place of an O", "series": "F atoms in place of O in amorphous In–Ga oxide (In:Ga = 1:1), from site to site", "method": "Plane-wave PAW DFT in our DFT code, at the one k-point (¼, ¼, ¼) and at the film's own fixed lattice. r²SCAN found the structures, with the middle of a smooth cutoff at 330 eV in the searches and then at 540 eV. HSE06, DD-PBE0 and HISS are single points at those structures, at 510 eV. DD-PBE0 has 1/ε∞ = 0.275 of exact exchange, by the film's calculated ε∞, and HISS is a double range-separated hybrid. An even number of electrons was relaxed without spin, and then tested for a lower magnetic state in r²SCAN, but not in the hybrids. \"HSE06, relaxed\" is no single point, but has each structure converged again in HSE06. At each charge DFT relaxed starting structures about the site. Where a first round of those gave a form of the wanted sort, with an even number of electrons, a learned potential proposed more. The lowest form of that sort was taken, which needn't be the lowest in the cell. Where hops were searched, it then settled, step by step, into any lower minimum that it reaches with its charge kept, either over less than 0.2 eV or, if that minimum is no hop away, by a way no higher than its lowest hop. The film wasn't annealed about it. At +1 it's the ion F⁻ at the chosen O's site, or within 2.5 Å of it. At −1, r²SCAN searched for a form that traps two further electrons on metals, of which one lies within 4.2 Å of that site or of the ion. Where there is none, or the level (+1/−1) lies over the conduction edge, it's a shallow donor as far as this search shows, and any such trap is at most metastable. Its starts had the ion at or beside its site, so that form and level are for an ion that has had no time to diffuse away. Parting into a neutral vacancy and a distant ion is often lower, and is estimated apart, where both were calculated. That adds the vacancy's formation energy to that of the added ion that is its cell's lowest in r²SCAN, with no interaction or barrier. Charge 0 wasn't searched, since all three traps of one electron that we tested gave it to the band in a larger cell. A hop moves the defect by over 1.5 Å, or changes which anions are bonded to each other. It keeps its charge all the way, and in r²SCAN has a barrier back of at least 0.15 eV. Ways on which the charge leaves for a band weren't aimed at, and don't count. A move of under 2.5 Å counts only if the ion both loses a metal and gains one. Changing places with an O was hardly searched. A hop may only cross the void that it's in, and leaving that can take several times as much, so the lowest doesn't show how mobile it is. Its hops were aimed at places between the film's atoms. Most leave its own site vacant, though an O may move in. Those by way of a second vacancy, which may be far lower, weren't searched. A hop's barrier is r²SCAN's highest saddle over the start, with no zero-point energy or correction for images. Where it has several, those within 0.1 eV of that one were tested too, and some lower ones, as where its prefactor is large. Its rate adds the waiting time over any of them that lengthens the wait by a quarter or more in some method. An untested one may still be the slowest. A rate is along that one way, and counts no time in any minimum but the start. A hop's end may fall further. A single hop may be undone, so these aren't the activation energies of diffusion. Climbing-image nudged elastic bands (NEBs) ran towards the likeliest neighbouring minima. A saddle was sought at each hump, and any that converged was relaxed down both sides, until saddles, or NEBs with no hump, joined the two ends, or a few rounds had run. The lowest hops found are given, with each sort of end in turn. Rates are from harmonic transition-state theory with quantum modes and no thermal expansion, times Skodje and Truhlar's tunnelling factor for a parabolic barrier. A prefactor is one saddle's rate divided by exp(−barrier/kT), so it includes the zero-point energy, which the barrier leaves out. Every method's rate has r²SCAN's prefactor, in which any other mode within 15 cm⁻¹ of zero counts as 15. The modes are the whole cell's, at the lower cutoff. Structures and charges are r²SCAN's. A way that was still unjoined after a few rounds of NEBs was dropped, unless those put it under every joined hop, in which case more were run. In, Ga and Zn count as bonded to O, F or N within 2.65, 2.35 and 2.5 Å, and to Cl within 0.35 more. Two anions are bonded within 2.1 Å, or 2.3 with Cl. A metal's count of O leaves out an added O₂. Its bond to O is broken or made if it passes that length by 0.15 Å on both sides.", "film's_making": "The film is modelled by 8 cubic, periodic and stoichiometric cells of 180 atoms, with no surface and no hydrogen of their own. A learned potential cooled each from a melt, at 10 K/ps from 1,900 to 700 K, at no pressure. r²SCAN relaxed the cells to zero pressure, though a cube keeps a shear stress of about 1 GPa, and aged them: it put a vacancy (neutral, and +2) or a proton at each O, or a hydride beside each metal atom, relaxed, undid that and relaxed again, and kept any form that was over 0.04 eV lower with no O–O or metal–metal bond. A wider search can still find lower ones. A sputtered or ALD film isn't made so, and its structure may differ.", "known_errors": "At 14 sites of seven such defects in two compositions, r²SCAN's search was repeated with about twice the starts and paths. Two, of F and Cl in an O's place, found lower starts and hadn't ended. Of the others' 14 lowest barriers, eight stayed within 0.05 eV, and six fell, by 3 to 23%, so a lower hop is often missed. Converged again in cells four times as large, in r²SCAN at the lower cutoff, 13 barriers moved by 0.06 eV (root mean square; 4% of their mean), and one of them by about 20%. Another, which moves 26 atoms, didn't converge there. At the same structures, 94 r²SCAN barriers, none of them O₂'s, differed in VASP by 0.05 eV (root mean square; 4% of their mean), and the oxide ion's by 9%. Against the RPA at the same structures, 131 barriers of F, Cl, N₂ and the oxide ion differed by 8% in r²SCAN, 4% in HSE06, 5% in DD-PBE0 and 14% in HISS (root mean squares, over their mean of 1.3 eV). These defects' prefactors weren't tested, and nor was the harmonic approximation.", "lab_check": "We know of no measured barrier or rate that is surely this defect's, so these values are unchecked.", "cell": {"atoms": "In36 Ga36 O108", "side_Å": 13.21, "film's_density_g/cm³": 6.02}, "site": "cell 2, site 133 (InGa2), an O that was chosen at random, apart from its cell's others", "charges": [{"charge": "+1", "start": {"it_is": "a fluoride ion", "its_anions": [{"atom": "F", "its_metals_(and_how_many_O_each_has)": "Ga at 1.86 Å (3 O), Ga at 2.02 Å (4 O)", "Bader_charge_e": -0.79}]}, "search": "76 relaxations at neighbouring places, 42 NEBs and 47 saddles, some of which may be the same", "hops": [{"hop": "F moves to another place", "its_move_Å": 2.7, "its_metals": {"kept": "Ga", "lost": "Ga", "gained": "InGa"}, "from_its_site_at_the_start_and_the_end_Å": [1.7, 3.5], "an_O_ends_within_1_Å_of_where_it_was": false, "saddles_on_the_way": 1, "film's_change": {"furthest_move": "F by 2.70 Å", "move_over_0.5_Å": "1 F and 2 O", "bonds_broken": "1 In–O", "bonds_made": "2 Ga–O"}, "saddle": {"its_unstable_mode_moves_most": "F", "its_anions": [{"atom": "F", "its_metals_(and_how_many_O_each_has)": "Ga at 1.91 Å (4 O), In at 2.17 Å (4 O)", "Bader_charge_e": -0.79}], "atoms_within_3.5_Å_of_the_moving_F_xyz": "F 0.00 0.00 0.00; Ga 0.82 1.36 1.06; In 1.62 -0.92 -1.12; O 2.37 0.40 0.51; O -0.18 -1.28 -2.19; O -0.84 2.31 0.81; O -2.67 -0.42 0.12; Ga -2.36 1.40 0.18; O 0.39 0.74 2.77; O -0.32 -2.53 1.41; Ga 0.05 -1.16 2.74; In -2.19 -1.59 -1.56; O -2.02 1.66 -1.78; O 1.80 -1.62 2.38", "imaginary_wavenumber_cm⁻¹": 56}, "end": {"it_is": "a fluoride ion", "its_anions": [{"atom": "F", "its_metals_(and_how_many_O_each_has)": "Ga at 1.97 Å (4 O), In at 2.20 Å (4 O), Ga at 2.26 Å (4 O)", "Bader_charge_e": -0.8}]}, "end_over_the_start_eV": {"r²SCAN": 0.18, "HSE06": 0.24, "DD-PBE0": 0.26, "HISS": 0.36, "HSE06, relaxed": 0.24}, "barrier_eV": {"r²SCAN": 0.38, "HSE06": 0.41, "DD-PBE0": 0.43, "HISS": 0.52, "HSE06, relaxed": 0.4}, "barrier's_range_across_methods": {"eV": 0.14, "percent_of_their_mean": 32}, "zero-point_change_eV": 0.0, "rates": {"100 °C": {"prefactor_THz": 0.73, "log10_of_the_rate_per_second": {"r²SCAN": 6.7, "HSE06": 6.3, "DD-PBE0": 6.1, "HISS": 4.8, "HSE06, relaxed": 6.4}, "range_in_decades": 1.9}, "250 °C": {"prefactor_THz": 0.68, "log10_of_the_rate_per_second": {"r²SCAN": 8.1, "HSE06": 7.9, "DD-PBE0": 7.7, "HISS": 6.8, "HSE06, relaxed": 8.0}, "range_in_decades": 1.3}, "400 °C": {"prefactor_THz": 0.66, "log10_of_the_rate_per_second": {"r²SCAN": 9.0, "HSE06": 8.7, "DD-PBE0": 8.6, "HISS": 7.9, "HSE06, relaxed": 8.8}, "range_in_decades": 1.0}}}], "barriers_of_the_other_hops_that_were_found,_in_r²SCAN_at_the_lower_cutoff_eV": [1.07, 1.1, 1.12, 1.15, 2.05, 2.94], "notes": ["While its hops were searched, it settled 0.67 eV under the first search's lowest form, in r²SCAN, and they start from there."]}], "note_on_the_runs": "A run of rough relaxations has up to four, with the time of all and the steps of the longest.", "run_times": ["rough r²SCAN relaxations of a search, in our DFT code, 21 runs (180 atoms): 289 to 1,784 s each on 4 vCPUs (AMD EPYC, AMD EPYC 9755, Intel Xeon).", "rough r²SCAN bands, with their saddles and descents, in our DFT code, 42 runs (180 atoms): 377 to 4,973 s each on 4 vCPUs (AMD EPYC, AMD EPYC 9755, Intel Xeon).", "r²SCAN saddle search and single point, in our DFT code (180 atoms): 470 s on 8 vCPUs (AMD EPYC 9755).", "single points in HSE06, DD-PBE0, HISS, with the search for lower states, in our DFT code, 2 runs (180 atoms): 40 s each on one H100.", "HSE06 saddle search and single point, in our DFT code (180 atoms): 39 s on one H100.", "r²SCAN relaxation and single point, in our DFT code (180 atoms): 303 s on 8 vCPUs (AMD EPYC 9755).", "HSE06 relaxation and single point, in our DFT code (180 atoms): 25 s on one H100.", "the whole cell's rough r²SCAN force constants, by finite differences, in our DFT code, 2 runs (180 atoms): 231 to 232 s each on one H100."]}